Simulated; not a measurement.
{"formula": "Fr3KHg2F9", "space_group": "P-3m1", "property": "band gap", "method": {"name": "HSE06, without phonons or spin–orbit coupling", "program": "dft", "known_error": "In our tests HSE06 and r²SCAN disagreed on which magnets are half-metals, as on Co₂MnSi and Co₂FeSi, and we have no test of one spin's gap against measurement."}, "notes": ["HSE06 exaggerates a metal's splitting of the spins, and can make a half-metal of one that really has no such gap, or no moments.", "The calculation keeps the crystal's symmetry, so it could miss a gap that needs orbitals or charges to order, or atoms to pair.", "The remaining notes are on the crystal's structure and ground state.", "Nearly all the compounds of Fr from which the hull is built are copies of like elements' compounds, so a missing competing phase is likelier than usual.", "Without a U, r²SCAN can turn an insulating oxide or halide with moments into a metal.", "r²SCAN can give a metal moments that are too large, or that the real one lacks, and can choose the wrong order."], "caution": "The crystal's structure or ground state is in some doubt; see the notes after the results.", "values": {"band_gap_eV": 0.0, "gap_of_one_spin_eV": 4.41, "sizes_of_the_largest_moments_within_atomic_spheres_μB": {"Hg": 0.16, "F": 0.12}}, "structure": {"cell": {"a": 6.601, "c": 8.11}, "sites": [["Fr", "1a", 0, 0, 0], ["Fr", "2d", "1/3", "2/3", 0.3447], ["K", "1b", 0, 0, 0.5], ["Hg", "2d", "1/3", "2/3", 0.8453], ["F", "3e", 0.5, 0, 0], ["F", "6i", 0.1764, 0.8236, 0.6896]], "relaxed_in": "r²SCAN", "starting_structure": "a guess, made by putting other elements into another crystal's structure, with its cell estimated from like compounds, by learned potentials and a fit to DFT's volumes"}, "ground_state": {"method": "r²SCAN", "program": "dft", "energy_above_hull_meV_per_atom": 9, "band_gap_eV": 0.0, "band_gap_with_spin_orbit_eV": 0.0, "magnetic_order": "ferromagnetic", "kind_of_order_is_decided_in_this_method": false}, "notes_on_the_results": {"notes": ["It is a half-metal in HSE06: the majority spin has a gap of 4.41 eV, with the Fermi level about 0.8 eV above the gap's lower edge.", "In r²SCAN it is a half-metal too.", "The remaining notes are on the crystal's structure and ground state.", "The magnetic order is undecided, since the lowest states are too close to rank with confidence.", "The Hg ions lie on a symmetry axis and, by a rough count from the net moment, may have their d level partly filled. Uniform strains that split it led to no clearly lower state, but no run started from a Jahn–Teller distortion that alternates from ion to ion. So r²SCAN could have missed a gap that needs such a distortion, or an order of the orbitals or charges.", "The ground state's Fermi level lies about 0.2 eV below a gap of about 2.7 eV, with 1 hole between them for every 15 atoms."]}, "run_times": {"this_property": ["HSE06 single point with band energies (15 atoms, 36 k-points, bands at 4 k-points, spin-polarised): 62 s on 32 vCPUs (Intel Xeon)."]}}